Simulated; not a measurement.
{"formula": "Y3Cu4Si4", "space_group": "Immm", "property": "plasma frequency and Fermi velocity", "method": {"name": "r²SCAN", "program": "The DFT code and BoltzTraP2 26.3.1", "known_error": "In our tests on 28 metals, its plasma frequencies missed the measured ones by 13% in the median and were mostly too high, most of all in the magnets Fe and FeSn, at 1.7 and 2.6 times the measured."}, "notes": ["BoltzTraP2 interpolated the bands from 1296 irreducible k-points. The sums over the Fermi surface are at 300 K, without spin–orbit coupling. The plasma frequency is Drude's, unscreened. All electrons are taken to have one mean free path λ, which isn't calculated. Correlations that make electrons heavier are left out.", "The remaining notes are on the crystal's structure and ground state.", "A crystal with this formula and space group has been made, but this one began from another, predicted structure, and needn't have the same arrangement of atoms."], "structure": {"cell": {"a": 4.014, "b": 4, "c": 23.655}, "sites": [["Y", "2a", 0, 0, 0], ["Y", "4j", 0.5, 0, 0.1494], ["Cu", "4i", 0, 0, 0.2503], ["Cu", "4j", 0.5, 0, 0.4037], ["Si", "4i", 0, 0, 0.4498], ["Si", "4j", 0.5, 0, 0.3063]], "relaxed_in": "r²SCAN", "starting_structure": "a guess, made by putting other elements into a known structure and scaling its cell"}, "values": {"plasma_frequency_eV": 3.71, "rms_fermi_velocity_1e5_m_per_s": 4.72, "resistivity_times_mean_free_path_1e-16_ohm_m2": 18.0, "lowest_plasma_frequency_eV": 3.13, "highest_plasma_frequency_eV": 4.08, "resistivity_times_mean_free_path_along_best_axis_1e-16_ohm_m2": 15.6, "resistivity_times_mean_free_path_along_worst_axis_1e-16_ohm_m2": 23.5}, "ground_state": {"method": "r²SCAN", "program": "dft", "energy_above_hull_meV_per_atom": 0, "magnetic_order": "none"}, "notes_on_the_results": {"notes": ["The plasma frequency is 4.08 eV along a, 3.87 along b and 3.13 along c, with a root mean square of 3.71. On their own k-mesh, these sums have 0.41 states per eV and atom at the Fermi level.", "The resistivity times λ is 15.6 × 10⁻¹⁶ Ω m² along a, 16.5 along b and 23.5 along c, with a harmonic mean of 18.0."]}, "run_times": {"this_property": ["r²SCAN single point with band energies, 8 runs (11 atoms, 240 k-points): from 6 s (bands at 86 k-points) to 21 s (bands at 320 k-points) on 16 vCPUs (AMD EPYC), summing to 2.0 min.", "BoltzTraP2, band interpolation and Boltzmann transport, 4 runs (11 atoms, 7 bands): from 5 s (86 irreducible k-points) to 11 s (1,296 irreducible k-points) on 4 vCPUs (Intel Xeon), summing to 27 s.", "Together these used 34 vCPU-minutes."]}}